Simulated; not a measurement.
{"formula": "AgW6Te6", "space_group": "C2/m", "property": "electric field gradients and quadrupole couplings", "method": {"name": "r²SCAN+rVV10", "program": "dft", "known_error": "In our tests on 74 crystals, 83 quadrupole couplings of various elements lay typically 10% from the measured ones, and within 25% four times in five, though small ones can be far off."}, "notes": ["The gradients are for atoms at rest. Vzz is the tensor's principal value of largest size. A site's number counts its element's sites in the structure's order.", "Spin–orbit coupling is left out, which can move the gradients at and beside W and Te. In our tests it moved some heavy elements' by next to nothing, and Bi's in Bi₂Se₃ by over half.", "We haven't compared a gradient at W1, W2 and W3 with measurement, so the known error doesn't cover it."], "structure": {"cell": {"a": 17.842, "b": 4.547, "c": 9.358, "beta": 119.54}, "sites": [["Ag", "2a", 0, 0, 0], ["W", "4i", 0.1534, 0, 0.3793], ["W", "4i", 0.284, 0, 0.6852], ["W", "4i", 0.3137, 0, 0.4342], ["Te", "4i", 0.1149, 0, 0.6409], ["Te", "4i", 0.1809, 0, 0.0986], ["Te", "4i", 0.4611, 0, 0.7501]], "relaxed_in": "r²SCAN+rVV10", "starting_structure": "a guess, made by putting other elements into another crystal's structure, and relaxing or resizing it with learned potentials"}, "values": {"sites": {"Ag": {"Vzz_1e21_V_per_m2": -5.5, "asymmetry": 0.01, "Vzz_axis": "at 14° to its shortest bond (to Te)"}, "W1": {"Vzz_1e21_V_per_m2": -22.9, "asymmetry": 0.2}, "W2": {"Vzz_1e21_V_per_m2": -24.2, "asymmetry": 0.25}, "W3": {"Vzz_1e21_V_per_m2": -22.5, "asymmetry": 0.19}, "Te1": {"Vzz_1e21_V_per_m2": 12.5, "asymmetry": 0.01}, "Te2": {"Vzz_1e21_V_per_m2": 13.8, "asymmetry": 0.33}, "Te3": {"Vzz_1e21_V_per_m2": -16.3, "asymmetry": 0.39}}}, "ground_state": {"method": "r²SCAN+rVV10", "program": "dft", "energy_above_hull_meV_per_atom": 43, "magnetic_order": "none"}, "notes_on_the_results": {"notes": ["By Löwdin's projections, Ag's d orbitals hold 9.89 electrons, and dxy + dx²−y² − (dxz + dyz)/2 − dz² is +0.02, with z along the axis of Vzz. These counts move charge from anions to cations, so they compare only between sites with like neighbours, and to about 0.03 electron. A positive imbalance makes Vzz more positive, but uneven p orbitals, which aren't counted, often outweigh it.", "At W1, W2, W3, Te1, Te2 and Te3, a coarser mesh of k-points may change the gradient by up to a quarter, or by 0.04 × 10²¹ V/m² where it is small.", "The remaining notes are on the crystal's structure and ground state.", "Spin–orbit coupling takes the ground state's density of states at the Fermi level from 0.24 to 0.30 per eV per atom."]}, "run_times": {"this_property": ["r²SCAN+rVV10 single point with electric field gradients, 2 runs (13 atoms): 25 s (288 k-points) and 33 s (540 k-points) on 16 vCPUs (AMD EPYC).", "r²SCAN+rVV10 single point (13 atoms, 288 k-points): 31 s on 16 vCPUs (AMD EPYC).", "Together these used 24 vCPU-minutes."]}}